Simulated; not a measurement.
{"formula": "FrAs2Se4", "space_group": "P-1", "property": "Bader charges", "method": {"name": "r²SCAN+rVV10, with Bader's analysis of the density", "program": "our DFT code", "known_error": "In our tests on over 100 crystals, our DFT code's and VASP's mean charges of an element differed by 0.01 e in the median, and by about 0.3 e at most, in perchlorates, where our DFT code's match a calculation with all the electrons."}, "notes": ["Sites are numbered by element in the order of the structure's list, and are given only where an element's atoms differ by 0.05 e or more.", "A Bader charge is not an oxidation state: in a salt it's usually smaller, and in an alloy it also counts how the atoms share the space.", "Our own script averages the atoms' charges, and gives any maximum of the density on a bond between two like atoms of a non-metal or metalloid to those atoms.", "The values leave out spin–orbit coupling.", "The remaining notes are on the crystal's structure and ground state.", "Nearly all the compounds of Fr from which the hull is built are copies of like elements' compounds, so a missing competing phase is likelier than usual.", "The gap in r²SCAN+rVV10 is typically 20 to 30% too narrow, by our tests."], "structure": {"cell": {"a": 6.657, "b": 6.648, "c": 9.881, "alpha": 89.64, "beta": 99.45, "gamma": 104.65}, "sites": [["Fr", "2i", 0.1658, 0.3264, 0.4307], ["As", "2i", 0.1834, 0.3584, 0.9494], ["As", "2i", 0.4035, 0.8926, 0.1737], ["Se", "2i", 0.0706, 0.8117, 0.2548], ["Se", "2i", 0.1639, 0.7068, 0.9094], ["Se", "2i", 0.4164, 0.9159, 0.5915], ["Se", "2i", 0.4756, 0.4191, 0.7911]], "relaxed_in": "r²SCAN+rVV10", "starting_structure": "a guess, made by putting other elements into another crystal's structure, with its cell estimated from like compounds, by learned potentials and a fit to DFT's volumes"}, "values": {"mean_charges_e": {"Fr": 0.8, "As": 0.59, "Se": -0.49}, "charges_of_unlike_sites_e": {"As1": 0.61, "As2": 0.56, "Se1": -0.51, "Se2": -0.52, "Se3": -0.42, "Se4": -0.53}, "mean_basin_volumes_Å3": {"Fr": 38.8, "As": 22.3, "Se": 31.3}}, "ground_state": {"method": "r²SCAN+rVV10", "program": "our DFT code", "energy_above_hull_meV_per_atom": 11, "magnetic_order": "none"}, "run_times": {"this_property": ["Our DFT code, r²SCAN+rVV10 single point with Bader charges (14 atoms, 120 k-points): 61 s on 16 vCPUs (Intel Xeon)."]}}